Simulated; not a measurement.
{"formula": "Y2CuS4", "space_group": "P2_1/c", "property": "elastic stiffness", "method": {"name": "r²SCAN, from the stresses under strains of about 1% with the atoms relaxed, at 0 K", "program": "dft", "known_error": "In our tests of r²SCAN on semiconductors and insulators without moments, the bulk modulus was typically 6% from the measured one (167 crystals), and the shear modulus 4%, mostly too high (57)."}, "notes": ["The constants are the independent ones, in Voigt's notation, with x along a and y in the plane of a and b.", "The first three moduli are a polycrystal's, as Hill's means of Reuss's and Voigt's bounds, and they give the sound speeds and the Debye temperature. The hydrostatic bulk modulus is a single crystal's, in the limit of zero pressure. The minimum conductivity is Cahill's estimate of what vibrations alone would carry in the same solid fully disordered, at high temperature, and isn't the crystal's.", "An elastically stable crystal can still have unstable vibrations.", "The remaining notes are on the crystal's structure and ground state.", "r²SCAN puts Cu's and Ag's filled d levels too high, so such a compound's gap is typically 0.6 to 1.1 eV too narrow, and can close."], "caution": "The crystal's structure or ground state is in some doubt; see the notes after the results.", "structure": {"cell": {"a": 7.491, "b": 7.119, "c": 10.806, "beta": 105.92}, "sites": [["Y", "4e", 0.043, 0.1312, 0.3271], ["Y", "4e", 0.4335, 0.1891, 0.133], ["Cu", "4e", 0.2104, 0.6636, 0.5021], ["S", "4e", 0.0623, 0.2025, 0.5933], ["S", "4e", 0.2578, 0.6122, 0.7147], ["S", "4e", 0.2921, 0.0654, 0.8819], ["S", "4e", 0.3775, 0.5381, 0.0244]], "relaxed_in": "r²SCAN", "starting_structure": "a guess, made by putting other elements into another crystal's structure, and relaxing or resizing it with learned potentials"}, "values": {"bulk_modulus_GPa": 66.3, "shear_modulus_GPa": 25.8, "young_modulus_GPa": 68.4, "poisson_ratio": 0.33, "elastically_stable": true, "elastic_constants_GPa": {"C11": 124, "C12": 56.9, "C13": 55.4, "C22": 153, "C23": 37.5, "C33": 83.1, "C44": 19.2, "C55": 20.0, "C66": 36.3, "C15": 0.0, "C25": 15.4, "C35": 14.2, "C46": 4.5}, "density_g_per_cm3": 4.43, "hydrostatic_bulk_modulus_GPa": 59.4, "bulk_modulus_bounds_GPa": [59.4, 73.3], "shear_modulus_bounds_GPa": [22.4, 29.1], "universal_anisotropy_index": 1.7, "bulk_over_shear_modulus": 2.58, "young_moduli_along_x_y_z_GPa": [71.7, 115, 48.3], "linear_compressibilities_along_x_y_z_per_TPa": [0.88, 4.6, 11.4], "longitudinal_sound_speed_km_per_s": 4.77, "transverse_sound_speed_km_per_s": 2.41, "mean_sound_speed_km_per_s": 2.7, "debye_temperature_K": 297, "minimum_lattice_thermal_conductivity_W_per_m_K": 0.73}, "ground_state": {"method": "r²SCAN", "program": "dft", "energy_above_hull_meV_per_atom": 60, "magnetic_order": "none"}, "notes_on_the_results": {"notes": ["The remaining notes are on the crystal's structure and ground state.", "The crystal's relaxation moved far from the starting structure."]}, "run_times": {"this_property": ["r²SCAN relaxation in a fixed cell for the elastic constants, 9 runs (28 atoms, 36 k-points): from 15 s to 1.7 min (both of those: 6 steps) on 16 vCPUs, summing to 8.1 min."]}}